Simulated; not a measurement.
{"property": "segregation of a dopant, solute or vacancy to a planar fault", "host": "Au", "host_structure": "fcc", "fault": "top of the slip by 1/6[1 1 -2] on (1 1 1)", "guest": "Re on a site of Au", "series": ["Guests on sites of Au at the top of the slip by 1/6[1 1 -2] on (1 1 1) in fcc Au"], "definition": "A segregation energy is that of the cell with the guest at a site, less that with it at the reference, 10.8 Å from the fault's middle. A negative one means that the fault binds the guest. The crystal has slipped by 0.55 of the vector, where its energy is highest, so a negative one lowers the barrier to slip.", "method": "r²SCAN, with plane waves and PAW, in a fixed periodic cell of 108 sites, in which the faults lie 22 Å apart and the guest 10.1 Å from its images. The learned potential PET-MAD, which knows no charge, relaxed 15 starts, with the guest or its neighbours pushed off each site. r²SCAN relaxed every atom, from each ideal site, keeping each start's symmetry, with each atomic plane's centre held sideways. The plane waves faded out smoothly about a cutoff of 420 eV, with Gaussian smearing of 0.2 eV, and energies are taken to zero width. It was relaxed on 4×4×1 k-points, and its energy is on 6×6×2. The DFT code's search for lower electronic states ran on each final structure, on the coarser mesh, and included magnetic ones. PBEsol and RPBE repeated the main sites as single points on r²SCAN's structures, at 330 and 330 eV. The structures were scaled by 0.990 for PBEsol and 1.018 for RPBE, which brings the pure host to that functional's own volume. There is no spin–orbit coupling, and no vibration or temperature. Neighbours are listed out to 3.56 Å, or to 1.22 times the nearest one's distance if that is more.", "known_errors": "These segregation energies haven't been checked against measurements. Wider or longer cells, or denser k-meshes, moved the energies of ten substitutional solutes in nonmagnetic elemental metals by 0.005 eV (5%) on average, and at most by 0.02. Larger cells weren't tried in compounds. A search with three times the starts and no symmetry changed one of 13 cases drawn at random, none of them an interstitial, by over 0.01 eV. That was Ni in TiN, by 0.06, which can leave its site in several directions. A metal's expansion is an estimate, corrected by the finer mesh's stress and a guessed stiffness, and can differ by 0.05 Å from its relaxed structure's.", "doubts": ["Some of these results are doubtful; see the notes after them."], "segregation_energy_on_the_site_nearest_the_fault's_middle_eV": {"r2SCAN": 0.1, "PBEsol": 0.179, "RPBE": 0.11}, "agreement": "The methods agree on the sign. They span 0.079, or 61% of their mean size.", "lowest_site_near_the_fault": {"height_ang": -6.0, "segregation_energy_eV": {"r2SCAN": 0.009, "PBEsol": 0.012, "RPBE": 0.008}}, "sites": [{"height_ang": -1.23, "segregation_energy_eV": {"r2SCAN": 0.1, "PBEsol": 0.179, "RPBE": 0.11}, "r2SCAN": {"without_the_guest": {"neighbours_ang": "2 Au at 2.857, 6 Au at 2.916, 3 Au at 2.924, 1 Au at 3.462", "bader_charge_e": 0.0}, "neighbours_ang": "2 Au at 2.807, 2 Au at 2.852, 2 Au at 2.874, 3 Au at 2.881, 2 Au at 2.885, 1 Au at 3.517", "move_off_the_site_ang": 0.03, "bader_charge_e": 0.74, "moment_muB": 2.24, "segregation_on_the_coarser_mesh_eV": 0.074}}, {"height_ang": -3.62, "segregation_energy_eV": {"r2SCAN": 0.029, "PBEsol": 0.055, "RPBE": 0.03}, "r2SCAN": {"without_the_guest": {"neighbours_ang": "9 Au at 2.916, 3 Au at 2.924", "bader_charge_e": 0.0}, "neighbours_ang": "1 Au at 2.866, 2 Au at 2.871, 7 Au at 2.877, 2 Au at 2.881", "move_off_the_site_ang": 0.0, "bader_charge_e": 0.73, "moment_muB": 2.13, "segregation_on_the_coarser_mesh_eV": 0.017}}, {"height_ang": -6.0, "segregation_energy_eV": {"r2SCAN": 0.009, "PBEsol": 0.012, "RPBE": 0.008}, "r2SCAN": {"without_the_guest": {"neighbours_ang": "12 Au at 2.916", "bader_charge_e": 0.0}, "neighbours_ang": "6 Au at 2.871, 6 Au at 2.878", "move_off_the_site_ang": 0.0, "bader_charge_e": 0.73, "moment_muB": 2.07, "segregation_on_the_coarser_mesh_eV": 0.011}}, {"height_ang": -8.38, "segregation_energy_eV": {"r2SCAN": 0.004}, "r2SCAN": {"without_the_guest": {"neighbours_ang": "12 Au at 2.916", "bader_charge_e": 0.0}, "neighbours_ang": "6 Au at 2.871, 6 Au at 2.877", "move_off_the_site_ang": 0.0, "bader_charge_e": 0.73, "moment_muB": 2.06, "segregation_on_the_coarser_mesh_eV": 0.004}}, {"height_ang": -10.76, "role": "the reference", "stands_at_eV": 0.0, "r2SCAN": {"without_the_guest": {"neighbours_ang": "12 Au at 2.917", "bader_charge_e": 0.0}, "neighbours_ang": "6 Au at 2.871, 6 Au at 2.877", "move_off_the_site_ang": 0.0, "bader_charge_e": 0.73, "moment_muB": 2.06}}], "change_in_the_fault's_energy_for_each_percent_of_those_sites_mJ_per_m2": {"about": "It's an estimate for dilute guests spread at random, with no segregation. One part sums the energies on the 6 atomic planes of Au nearest the fault, and is uncertain by about 0.7, from the reference alone. The other is from the fault's own stress, as each per cent changes the lattice by −0.034%, taken as alike along all axes.", "r2SCAN": 5.2, "its_parts": {"from_the_sites": 6.0, "from_the_lattice": -0.8}}, "relaxation_volume_at_the_reference_from_the_cell's_pressure_r2SCAN_ang3": -1.8, "clean_fault_r2SCAN": {"energy_mJ_per_m2": 76.1, "expansion_along_the_normal_ang": 0.09, "volume_for_each_site_ang3": 17.62}, "perfect_crystal_r2SCAN": {"space_group": "Fm-3m (225)", "unstrained_cell_to_which_the_indices_refer": {"a_ang": 4.124, "b_ang": 4.124, "c_ang": 4.124, "alpha": 90.0, "beta": 90.0, "gamma": 90.0}, "bulk_modulus_at_fixed_shape_and_sites_GPa": 154}, "structures_r2SCAN": {"about": "The atoms are those nearest the guest, in Å from it, with z along the fault's normal.", "cell_ang": [[8.749, -5.051, 0.0], [0.0, 10.103, 0.0], [0.802, 0.463, 21.524]], "at_a_height_of_-1.23_ang": ["Re 0.000 0.000 0.000", "Au 0.761 -1.211 2.415", "Au -0.669 1.264 2.415", "Au 1.417 2.475 0.027", "Au 2.852 -0.010 0.027", "Au 1.422 -0.842 -2.350", "Au -0.018 1.653 -2.350", "Au -1.442 -2.492 0.026", "Au -2.880 -0.003 0.026", "Au -1.453 -0.839 -2.346", "Au 1.419 -2.512 0.000", "Au -1.466 2.485 0.000", "Au -2.149 -1.241 2.492", "Au 2.262 1.306 2.485", "Au 2.931 1.692 -2.389", "Au -0.019 -3.411 -2.389", "Au -2.964 1.690 -2.389", "Au -0.674 -3.765 2.473", "Au -3.598 1.299 2.473", "Au 3.709 -1.231 2.476", "Au 0.789 3.828 2.476", "Au -0.668 -0.386 4.853", "Au 2.241 -3.742 2.456", "Au -2.120 3.812 2.456", "Au 4.356 2.515 0.023", "Au 1.444 0.834 -4.748", "Au -0.022 5.035 0.017", "Au 4.349 -2.536 0.017", "Au 2.886 -3.379 -2.372", "Au -1.483 4.188 -2.372"], "at_the_reference": ["Re 0.000 0.000 0.000", "Au 1.435 0.829 2.343", "Au -1.435 -0.829 -2.343", "Au -0.001 -1.659 2.344", "Au 1.437 -0.829 -2.344", "Au -1.437 0.829 2.344", "Au 0.001 1.659 -2.344", "Au 1.438 -2.491 0.000", "Au -1.438 2.491 0.000", "Au 1.440 2.492 -0.001", "Au 2.878 0.001 -0.001", "Au -1.440 -2.492 0.001", "Au -2.878 -0.001 0.001", "Au 0.000 -3.410 -2.401", "Au 2.953 -1.705 2.401", "Au -2.953 1.705 -2.401", "Au 0.000 3.410 2.401", "Au 2.953 1.705 -2.403", "Au -2.953 -1.705 2.403", "Au 2.896 3.365 2.374", "Au -4.363 -0.825 -2.374", "Au 4.363 0.825 2.374", "Au -2.896 -3.365 -2.374", "Au 1.467 -4.191 2.375", "Au 2.896 -3.365 -2.375", "Au -2.896 3.365 2.375", "Au -1.467 4.191 -2.375", "Au 1.459 -0.843 4.749", "Au 0.000 -1.685 -4.749", "Au 0.000 1.685 4.749"]}, "notes_on_the_results": {"doubts": ["In PBEsol the largest moments at the main sites are 0, 0.89, 0.26 and 0 μB, unlike r²SCAN's, so its energies are of another magnetic state."]}, "run_times": ["r²SCAN relaxation of the perfect crystal, in the DFT code (1 atoms): 12 s on 8 vCPUs (AMD EPYC).", "r²SCAN single points of the perfect crystal, in the DFT code (9 atoms): 137 s on 8 vCPUs (AMD EPYC).", "r²SCAN relaxations and single points along a slip, in the DFT code, 2 runs (9 atoms): 99 to 1,285 s each on 16 vCPUs (AMD EPYC).", "a search of a guest's sites and forms on the learned potential PET-MAD (108 atoms): 45 s on 16 vCPUs (AMD EPYC).", "r²SCAN runs of the wide cell without a guest, in the DFT code, 2 runs (108 atoms): 74 to 742 s each on 16 vCPUs (AMD EPYC).", "r²SCAN relaxation and single point of a guest at one site, in the DFT code, 5 runs (108 atoms): 4,089 to 8,456 s each on 16 vCPUs (AMD EPYC, Intel Xeon, Intel Xeon 6975P-C).", "PBEsol search for the perfect crystal's volume, in the DFT code (1 atoms): 5 s on 8 vCPUs (AMD EPYC).", "PBEsol single points on r²SCAN's structures, in the DFT code, 4 runs (108 atoms): 901 to 1,878 s each on 16 vCPUs (AMD EPYC 9755, Intel Xeon 6975P-C).", "RPBE search for the perfect crystal's volume, in the DFT code (1 atoms): 5 s on 8 vCPUs (AMD EPYC).", "RPBE single points on r²SCAN's structures, in the DFT code, 4 runs (108 atoms): 636 to 2,152 s each on 16 vCPUs (AMD EPYC 9755, Intel Xeon 6975P-C, Intel Xeon Platinum 8488C)."]}